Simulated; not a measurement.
{"series": "Mg clusters on Cu(111)", "what_changes": "the number of atoms", "about": "These values are gathered from the members' own records, and the series may have further members that aren't given here. A pair of members is compared in the methods that have both. The methods disagree on it if two put it in opposite orders, each by more than any stated margin, and it's otherwise too close to tell if one is within that margin. Signs are counted likewise. A percentage is null where the mean size is within the margin. Agreement between methods doesn't show that they're right.", "quantities": [{"quantity": "binding of the last atom, against a lone adatom, in eV", "methods_and_checks": ["Slab DFT in our DFT code, on the lowest flat and heaped clusters that a search with learned potentials and DFT found. Each semilocal method relaxed those, and any hybrid's or VASP's values are single points. A positive binding is a gain. One that breaks or much stretches a bond of the slab counts as reacted, and is used only where no other was found, or where most clusters react. A cluster is heaped if an atom sits on top of others, or stands over 1.2 Å above one and clearly further from the slab, so an upright one counts. Any other is called flat, and can be tilted, puckered or even three-dimensional. Either may be a saddle. This method missed our own marks against measurements. In r²SCAN+rVV10, dimers' binding on metals had a median error of 47% (0.09 eV; always guessing the measured median gives 34%), too strong in 6 of 14, with the right sign in 10 of 11 changes over 0.1 eV. Lone atoms' binding, nearly all on metals, had a median error of 26% (0.53 eV; always guessing the measured median gives 15%), too strong in 21 of 26, with the right sign in 48 of 62 changes over 0.1 eV. Whether the flat cluster of six is the lower gave the observed wetting in 50 of 59 pairs, and wrongly said 'wets' in 9 and 'does not wet' in 0, while guessing that metals alone are wetted gets 50. No nitride, silica or passivated face was among these. The search can miss a form's lowest cluster, and the slab, its mesh or a sheet's cell can be too small. A search of twice the effort from another seed, on 25 random pairs whose surface mostly stays intact, ended over 0.1 eV lower for 8 of 129 structures and as much higher for 1 (by at most 1.2 eV, or 11% of that one's binding against free atoms). It found 6 forms that the first hadn't, and missed 3. With a denser mesh (and a metal one layer thicker) or a wider sheet, the binding per atom of 12 clusters of four against free atoms moved by at most 0.09 eV (2%). Heaped less flat moved by at most 0.11 eV (10% of its mean size), but for one case whose new search missed the lowest heap, by 2.0 eV."], "members": [{"member": "2 atoms", "r²SCAN+rVV10": -0.17, "RPBE": -0.1, "PBEsol": -0.16}, {"member": "3 atoms", "note": "Its heaped form is an upright chain, and not a compact mound. Its own record lists doubts.", "r²SCAN+rVV10": 0.02, "RPBE": 0.09, "PBEsol": 0.02}, {"member": "4 atoms", "note": "Its own record lists doubts.", "r²SCAN+rVV10": -0.11, "RPBE": -0.08, "PBEsol": -0.1}], "agreement": {"margin": 0.05, "all methods": {"on_each_member's_sign": {"agree": 2, "disagree": 0, "too_close_to_tell": 1}, "on_each_pair's_order": {"agree": 2, "disagree": 0, "too_close_to_tell": 1}}, "RPBE against r²SCAN+rVV10": {"on_each_member's_sign": {"agree": 2, "disagree": 0, "too_close_to_tell": 1}, "on_each_pair's_order": {"agree": 2, "disagree": 0, "too_close_to_tell": 1}, "mean_difference": 0.0567, "mean_absolute_difference_as_percent_of_the_mean_size": 56.7, "mean_absolute_difference_in_changes_between_members_as_percent_of_their_mean_size": 21.1}, "PBEsol against r²SCAN+rVV10": {"on_each_member's_sign": {"agree": 2, "disagree": 0, "too_close_to_tell": 1}, "on_each_pair's_order": {"agree": 3, "disagree": 0}, "mean_difference": 0.00667, "mean_absolute_difference_as_percent_of_the_mean_size": 6.7, "mean_absolute_difference_in_changes_between_members_as_percent_of_their_mean_size": 5.3}}}, {"quantity": "energy per atom over the bulk metal, in eV", "methods_and_checks": ["Slab DFT in our DFT code, on the lowest flat and heaped clusters that a search with learned potentials and DFT found. Each semilocal method relaxed those, and any hybrid's or VASP's values are single points. A positive binding is a gain. One that breaks or much stretches a bond of the slab counts as reacted, and is used only where no other was found, or where most clusters react. A cluster is heaped if an atom sits on top of others, or stands over 1.2 Å above one and clearly further from the slab, so an upright one counts. Any other is called flat, and can be tilted, puckered or even three-dimensional. Either may be a saddle. This method missed our own marks against measurements. In r²SCAN+rVV10, dimers' binding on metals had a median error of 47% (0.09 eV; always guessing the measured median gives 34%), too strong in 6 of 14, with the right sign in 10 of 11 changes over 0.1 eV. Lone atoms' binding, nearly all on metals, had a median error of 26% (0.53 eV; always guessing the measured median gives 15%), too strong in 21 of 26, with the right sign in 48 of 62 changes over 0.1 eV. Whether the flat cluster of six is the lower gave the observed wetting in 50 of 59 pairs, and wrongly said 'wets' in 9 and 'does not wet' in 0, while guessing that metals alone are wetted gets 50. No nitride, silica or passivated face was among these. The search can miss a form's lowest cluster, and the slab, its mesh or a sheet's cell can be too small. A search of twice the effort from another seed, on 25 random pairs whose surface mostly stays intact, ended over 0.1 eV lower for 8 of 129 structures and as much higher for 1 (by at most 1.2 eV, or 11% of that one's binding against free atoms). It found 6 forms that the first hadn't, and missed 3. With a denser mesh (and a metal one layer thicker) or a wider sheet, the binding per atom of 12 clusters of four against free atoms moved by at most 0.09 eV (2%). Heaped less flat moved by at most 0.11 eV (10% of its mean size), but for one case whose new search missed the lowest heap, by 2.0 eV."], "members": [{"member": "2 atoms", "r²SCAN+rVV10": -0.15, "RPBE": 0.04, "PBEsol": -0.15}, {"member": "3 atoms", "note": "Its heaped form is an upright chain, and not a compact mound. Its own record lists doubts.", "r²SCAN+rVV10": -0.19, "RPBE": -0.01, "PBEsol": -0.19}, {"member": "4 atoms", "note": "Its own record lists doubts.", "r²SCAN+rVV10": -0.17, "RPBE": 0.01, "PBEsol": -0.17}], "agreement": {"margin": 0.04, "all methods": {"on_each_member's_sign": {"agree": 0, "disagree": 0, "too_close_to_tell": 3}, "on_each_pair's_order": {"agree": 0, "disagree": 0, "too_close_to_tell": 3}}, "RPBE against r²SCAN+rVV10": {"on_each_member's_sign": {"agree": 0, "disagree": 0, "too_close_to_tell": 3}, "on_each_pair's_order": {"agree": 0, "disagree": 0, "too_close_to_tell": 3}, "mean_difference": 0.183, "mean_absolute_difference_as_percent_of_the_mean_size": 107.8, "mean_absolute_difference_in_changes_between_members_as_percent_of_their_mean_size": null}, "PBEsol against r²SCAN+rVV10": {"on_each_member's_sign": {"agree": 3, "disagree": 0}, "on_each_pair's_order": {"agree": 0, "disagree": 0, "too_close_to_tell": 3}, "mean_difference": 0.0, "mean_absolute_difference_as_percent_of_the_mean_size": 0.0, "mean_absolute_difference_in_changes_between_members_as_percent_of_their_mean_size": null}}}, {"quantity": "heaped less flat, for the whole cluster (positive if flat is lower), in eV", "methods_and_checks": ["Slab DFT in our DFT code, on the lowest flat and heaped clusters that a search with learned potentials and DFT found. Each semilocal method relaxed those, and any hybrid's or VASP's values are single points. A positive binding is a gain. One that breaks or much stretches a bond of the slab counts as reacted, and is used only where no other was found, or where most clusters react. A cluster is heaped if an atom sits on top of others, or stands over 1.2 Å above one and clearly further from the slab, so an upright one counts. Any other is called flat, and can be tilted, puckered or even three-dimensional. Either may be a saddle. This method missed our own marks against measurements. In r²SCAN+rVV10, dimers' binding on metals had a median error of 47% (0.09 eV; always guessing the measured median gives 34%), too strong in 6 of 14, with the right sign in 10 of 11 changes over 0.1 eV. Lone atoms' binding, nearly all on metals, had a median error of 26% (0.53 eV; always guessing the measured median gives 15%), too strong in 21 of 26, with the right sign in 48 of 62 changes over 0.1 eV. Whether the flat cluster of six is the lower gave the observed wetting in 50 of 59 pairs, and wrongly said 'wets' in 9 and 'does not wet' in 0, while guessing that metals alone are wetted gets 50. No nitride, silica or passivated face was among these. The search can miss a form's lowest cluster, and the slab, its mesh or a sheet's cell can be too small. A search of twice the effort from another seed, on 25 random pairs whose surface mostly stays intact, ended over 0.1 eV lower for 8 of 129 structures and as much higher for 1 (by at most 1.2 eV, or 11% of that one's binding against free atoms). It found 6 forms that the first hadn't, and missed 3. With a denser mesh (and a metal one layer thicker) or a wider sheet, the binding per atom of 12 clusters of four against free atoms moved by at most 0.09 eV (2%). Heaped less flat moved by at most 0.11 eV (10% of its mean size), but for one case whose new search missed the lowest heap, by 2.0 eV."], "members": [{"member": "3 atoms", "note": "Its heaped form is an upright chain, and not a compact mound. Its own record lists doubts.", "r²SCAN+rVV10": 3.08, "RPBE": 2.05, "PBEsol": 2.91}, {"member": "4 atoms", "note": "Its own record lists doubts.", "r²SCAN+rVV10": 1.02, "RPBE": 0.64, "PBEsol": 0.96}], "agreement": {"margin": 0.05, "all methods": {"on_each_member's_sign": {"agree": 2, "disagree": 0}, "on_each_pair's_order": {"agree": 1, "disagree": 0}}, "RPBE against r²SCAN+rVV10": {"on_each_member's_sign": {"agree": 2, "disagree": 0}, "on_each_pair's_order": {"agree": 1, "disagree": 0}, "mean_difference": -0.705, "mean_absolute_difference_as_percent_of_the_mean_size": 34.4, "mean_absolute_difference_in_changes_between_members_as_percent_of_their_mean_size": 31.6}, "PBEsol against r²SCAN+rVV10": {"on_each_member's_sign": {"agree": 2, "disagree": 0}, "on_each_pair's_order": {"agree": 1, "disagree": 0}, "mean_difference": -0.115, "mean_absolute_difference_as_percent_of_the_mean_size": 5.6, "mean_absolute_difference_in_changes_between_members_as_percent_of_their_mean_size": 5.3}}}]}